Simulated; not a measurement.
{"property": "how strain changes a point defect's energies", "host": "polar Hf0.5Zr0.5O2 with its cations ordered", "formula": "HfZrO4", "defect": "a vacancy of O paired with an interstitial H", "symbol": "v_O–H_i", "method": "Plane-wave PAW DFT, in a supercell of 144 sites with one k-point away from Γ, Gaussian smearing of 0.01 eV and no symmetry, at 0 K and without vibrations, dispersion or spin–orbit coupling. Each charge starts from its own lowest site, structure and spin, which a search of many sites, rebonded shapes and random moves had found in r²SCAN and HSE06, without strain and with an older build. HSE06 relaxed the atoms to 0.005 eV/Å without strain, and to 0.01 at each strain of the series. DD-r²SCAN and r²SCAN each moved the atoms again, without strain. Each method has its own lattice and elastic constants, and its cutoff's middle is 510 eV in HSE06, 570 eV in DD-r²SCAN and 570 eV in r²SCAN. DD-r²SCAN is a dielectric-dependent global hybrid on r²SCAN, whose 20.5% of exact exchange is the inverse of r²SCAN's optical permittivity. Each relaxed cell was searched for lower electronic states, with an open shell's net spin held. A strained one starts from the unstrained structure and magnetic order, so another form may come lower under strain. Dipoles come from the stress less the perfect supercell's, averaged over the defect's own symmetry. Charged formation energies have Kumagai and Oba's correction, with r²SCAN's static permittivity and its slope in the strain. Their dipoles take the band edge's own slope, in place of the program's estimated offset.", "known_error": "Against measurements, and as a share of their mean size, HSE06 missed the volumes of 12 dopants in Si, Ge, GaAs and diamond by 20% on average, the pressure shifts of 16 levels in Si, Ge, GaAs and InP by 19%, and the traceless dipoles of 6 defects in Si and diamond by 26%, with every clear sign right. Most of those levels' shifts are largely the band's own. No other host was checked, and so no oxide or nitride.", "definitions": "Strain and stress are positive in tension. The conventional cell's a lies along x and its b in the plane of x and y, and tensors are listed as xx, yy, zz, yz, xz and xy. The elastic dipole is minus the formation energy's slope in the strain, with the atoms' chemical potentials fixed. The relaxation volume is that energy's slope in the pressure, where 1 Å³ is 6.24 meV/GPa. It's the crystal's change of volume at a fixed number of sites. An atom's listed neighbours are only its nearest, and may leave out bonds that are over about a tenth longer. So these volumes and the series leave out the new site that a vacancy's atom may take elsewhere, which its formation volume and enthalpy would include. A charged defect's values depend on where its electrons go, and have the Fermi level tied to the valence band's top unless they name the conduction band. Where a strain splits either edge, dipoles and slopes take its mean, while the series takes the highest valence state and the lowest conduction one. Under biaxial strain the crystal is a film on the named plane with a free face, and under uniaxial stress a bar along the named direction with free sides, both by linear elasticity. The values hold only for the printed form and its copies under the host's symmetry. Any form on an unlike site or along an unlike bond wasn't strained, though it can lie close in energy and have slopes of the other sign.", "notes": ["By the search it can also take the charge +1 and +3, at which it wasn't strained.", "All the methods share a supercell and k-point that needn't have the host's symmetry. Where an unpaired electron has nearly equal orbitals to choose from, that can pick one or turn the dipole."], "host_crystal": {"space_group": "Pc", "a_b_c_Å": {"HSE06": [5.256, 5.046, 5.072], "DD-r²SCAN": [5.242, 5.034, 5.059], "r²SCAN": [5.265, 5.051, 5.078]}, "β_in_HSE06_degrees": 90.2, "volume_per_atom_Å3": {"HSE06": 11.21, "DD-r²SCAN": 11.13, "r²SCAN": 11.25}, "bulk_modulus_GPa": {"HSE06": 215, "DD-r²SCAN": 227, "r²SCAN": 214}, "elastic_constants_in_HSE06_GPa": {"C11": 370, "C12": 141, "C13": 105, "C22": 415, "C23": 132, "C25": 3, "C33": 406, "C35": 3, "C44": 95, "C46": -2, "C55": 88, "C66": 130}, "band_gap_eV": {"HSE06": 5.63, "DD-r²SCAN": 6.36, "r²SCAN": 4.47}, "gap_under_pressure_meV_per_GPa": {"HSE06": 10.9, "DD-r²SCAN": 13.5, "r²SCAN": 13.0}, "dipole_to_add_per_unit_charge_for_the_conduction_band_in_HSE06_eV": [-0.3, 3.6, 4.3, 0.0, 0.6, 0.0]}, "states": [{"charge": -1, "net_spin_μB": 0, "structure_in_HSE06": {"point_group_within_0.1_Å": "1", "in_words": "One H has 1 Hf at 1.99 Å, 2 Zr at 2.07 to 2.15 Å and 2 O at 2.35 to 2.37 Å, and lies 0.88 Å from a site of O, which in the perfect crystal has 4 neighbours at a mean 2.19 Å.", "nearest_atoms_Å": ["H 0.00 0.00 0.00", "Hf 1.11 0.45 1.59", "Zr -1.86 0.28 -0.87", "Zr 0.58 -1.90 -0.83", "O -0.38 -0.62 -2.23", "O 2.12 -1.00 0.37"]}, "Bader_charges_and_volumes_in_HSE06": "H -0.65 e and 6.7 Å³; the perfect host's Hf +2.78 e and 9.7 Å³; the perfect host's O -1.38 e and 11.9 Å³; the perfect host's Zr +2.74 e and 9.8 Å³", "elastic_dipole_eV": {"HSE06": [0.3, 4.1, -0.9, 2.1, 0.9, 5.1], "DD-r²SCAN": [0.6, 4.6, -0.7, 2.3, 0.8, 5.2], "r²SCAN": [0.4, 4.1, -0.7, 2.2, 0.7, 5.1]}, "relaxation_volume_Å3": {"HSE06": 0.7, "DD-r²SCAN": 0.9, "r²SCAN": 0.8}, "relaxation_volume_with_the_Fermi_level_at_the_conduction_band_Å3": {"HSE06": -1.0, "DD-r²SCAN": -1.3, "r²SCAN": -1.3}, "slopes_of_the_formation_energy": {"meV_per_%_of_biaxial_strain": {"(0 0 1)": {"HSE06": -49, "DD-r²SCAN": -56, "r²SCAN": -49}}, "meV_per_%_of_strain_under_uniaxial_stress": {"[1 0 0]": {"HSE06": 8, "DD-r²SCAN": 7, "r²SCAN": 6}}}}, {"charge": -2, "net_spin_μB": 1, "structure_in_HSE06": {"point_group_within_0.04_Å": "1", "in_words": "One H has 2 Zr at 1.99 to 2.10 Å and 1 Hf at 2.02 Å, and lies 0.44 Å from a site of O, which in the perfect crystal has 3 neighbours at a mean 2.10 Å. The host's other largest moves are O by 0.36 Å, Zr by 0.34 Å and Zr by 0.32 Å. The largest moments, in μB, are 0.40 on Zr and 0.31 on Zr.", "nearest_atoms_Å": ["H 0.00 0.00 0.00", "Zr -0.87 1.27 1.25", "Hf -0.66 -1.18 -1.50", "Zr 1.38 -0.96 1.25", "O 1.20 -0.23 3.27"]}, "Bader_charges_and_volumes_in_HSE06": "H -0.68 e and 6.7 Å³", "elastic_dipole_eV": {"HSE06": [-3.0, 2.1, 10.4, 3.1, -1.2, 2.0], "DD-r²SCAN": [-2.7, 2.2, 11.0, 3.2, -1.3, 2.3], "r²SCAN": [-3.2, 1.7, 10.6, 2.8, -1.2, 2.2]}, "relaxation_volume_Å3": {"HSE06": 2.2, "DD-r²SCAN": 2.5, "r²SCAN": 2.3}, "relaxation_volume_with_the_Fermi_level_at_the_conduction_band_Å3": {"HSE06": -1.3, "DD-r²SCAN": -1.8, "r²SCAN": -1.9}, "slopes_of_the_formation_energy": {"meV_per_%_of_biaxial_strain": {"(0 0 1)": {"HSE06": 70, "DD-r²SCAN": 71, "r²SCAN": 78}}, "meV_per_%_of_strain_under_uniaxial_stress": {"[1 0 0]": {"HSE06": 53, "DD-r²SCAN": 53, "r²SCAN": 55}}}}, {"charge": -3, "net_spin_μB": 0, "structure_in_HSE06": {"point_group_within_0.1_Å": "1", "in_words": "One H has 2 Zr at 1.97 to 2.11 Å and 1 Hf at 2.05 Å, and lies 0.44 Å from a site of O, which in the perfect crystal has 3 neighbours at a mean 2.10 Å. The host's other largest moves are O by 0.73 Å, Zr by 0.42 Å, Zr by 0.41 Å and O by 0.32 Å.", "nearest_atoms_Å": ["H 0.00 0.00 0.00", "Zr -0.83 1.23 1.29", "Hf -0.72 -1.19 -1.51", "Zr 1.36 -0.90 1.34", "O -1.55 0.62 3.19", "O 1.21 -0.47 3.52"]}, "Bader_charges_and_volumes_in_HSE06": "H -0.66 e and 6.7 Å³", "elastic_dipole_eV": {"HSE06": [-4.6, 9.4, 12.8, 1.4, -4.7, -1.1], "DD-r²SCAN": [-4.1, 10.0, 13.7, 1.3, -5.2, -0.9], "r²SCAN": [-4.1, 8.9, 13.7, 1.4, -4.9, -0.7]}, "relaxation_volume_Å3": {"HSE06": 4.0, "DD-r²SCAN": 4.5, "r²SCAN": 4.4}, "relaxation_volume_with_the_Fermi_level_at_the_conduction_band_Å3": {"HSE06": -1.2, "DD-r²SCAN": -2.0, "r²SCAN": -1.8}, "slopes_of_the_formation_energy": {"meV_per_%_of_biaxial_strain": {"(0 0 1)": {"HSE06": 27, "DD-r²SCAN": 23, "r²SCAN": 35}}, "meV_per_%_of_strain_under_uniaxial_stress": {"[1 0 0]": {"HSE06": 94, "DD-r²SCAN": 96, "r²SCAN": 92}}}}], "levels": [{"transition": "(-1/-2)", "notes": ["These charges' lowest forms are different centres, on unlike sites. So this level and its shifts hold only if the defect can move from one to the other."], "above_the_valence_band_eV": {"HSE06": 5.2, "DD-r²SCAN": 5.57, "r²SCAN": 4.3}, "growth_of_its_distance_from_the_valence_band_meV_per_GPa": {"HSE06": 10, "DD-r²SCAN": 10, "r²SCAN": 9}, "growth_of_its_distance_from_the_conduction_band_meV_per_GPa": {"HSE06": 1, "DD-r²SCAN": 3, "r²SCAN": 4}}, {"transition": "(-2/-3)", "notes": ["In r²SCAN it lies outside the gap."], "above_the_valence_band_eV": {"HSE06": 5.4, "DD-r²SCAN": 5.89, "r²SCAN": 4.63}, "growth_of_its_distance_from_the_valence_band_meV_per_GPa": {"HSE06": 11, "DD-r²SCAN": 12, "r²SCAN": 13}, "growth_of_its_distance_from_the_conduction_band_meV_per_GPa": {"HSE06": 0, "DD-r²SCAN": 1, "r²SCAN": 0}}], "agreement_of_the_methods": "Each of the defect's volumes and slopes has 3 methods. Of the 13 that aren't close to zero, they agree on every sign, and their range is a median 13% of the largest size. They agree on the order of the charges' volumes.", "series_in_HSE06": {"hydrostatic_pressure": {"volume_change_%": [-1.5, 0.0, 1.5], "pressure_GPa": [3.38, 0.0, -3.06], "band_gap_eV": [5.668, 5.627, 5.598], "charge_-1": {"change_in_formation_energy_meV": [15, 0, -13], "mean_distance_from_H_to_its_1_nearest_Hf_Å": [1.977, 1.991, 2.007]}, "charge_-2": {"change_in_formation_energy_meV": [47, 0, -42], "mean_distance_from_H_to_its_2_nearest_Zr_Å": [2.03, 2.041, 2.051]}, "charge_-3": {"change_in_formation_energy_meV": [80, 0, -67], "mean_distance_from_H_to_its_2_nearest_Zr_Å": [2.033, 2.04, 2.046]}, "(-1/-2)_between_different_centres_above_the_valence_band_eV": [5.23, 5.198, 5.169], "(-2/-3)_above_the_valence_band_eV": [5.437, 5.404, 5.379]}, "biaxial_strain_on_(0 0 1)": {"strain_%": [-2.0, -1.0, 0.0, 1.0, 2.0], "stress_GPa": [-10.21, -4.89, 0.0, 4.36, 8.01], "volume_change_per_unit_strain": 1.42, "band_gap_eV": [5.648, 5.638, 5.627, 5.625, 5.643], "rise_of_the_valence_top_beyond_its_mean_slope_meV": [0, -1, 0, -4, -19], "charge_-1": {"change_in_formation_energy_meV": [52, 39, 0, -53, -104], "mean_distance_from_H_to_its_1_nearest_Hf_Å": [1.987, 1.988, 1.991, 1.997, 2.003]}, "charge_-2": {"change_in_formation_energy_meV": [-185, -79, 0, 68, 140], "mean_distance_from_H_to_its_2_nearest_Zr_Å": [2.032, 2.037, 2.041, 2.045, 2.049]}, "charge_-3": {"change_in_formation_energy_meV": [-124, -42, 0, 30, 76], "mean_distance_from_H_to_its_2_nearest_Zr_Å": [2.041, 2.041, 2.04, 2.04, 2.04]}, "(-1/-2)_between_different_centres_above_the_valence_band_eV": [4.96, 5.079, 5.198, 5.318, 5.441], "(-2/-3)_above_the_valence_band_eV": [5.465, 5.441, 5.404, 5.366, 5.34], "notes": ["At +2%, the two levels of the charge -2 are in reverse order, so these forms give it no stable range there, though another of its centres might."]}, "uniaxial_stress_along_[1 0 0]": {"strain_%": [-1.0, 0.0, 1.0], "stress_GPa": [-3.24, 0.0, 2.98], "volume_change_per_unit_strain": 0.55, "band_gap_eV": [5.607, 5.627, 5.648], "charge_-1": {"change_in_formation_energy_meV": [-14, 0, 3], "mean_distance_from_H_to_its_1_nearest_Hf_Å": [1.988, 1.991, 1.994]}, "charge_-2": {"change_in_formation_energy_meV": [-57, 0, 51], "mean_distance_from_H_to_its_2_nearest_Zr_Å": [2.039, 2.041, 2.042]}, "charge_-3": {"change_in_formation_energy_meV": [-108, 0, 94], "mean_distance_from_H_to_its_2_nearest_Zr_Å": [2.044, 2.04, 2.036]}, "(-1/-2)_between_different_centres_above_the_valence_band_eV": [5.154, 5.198, 5.246], "(-2/-3)_above_the_valence_band_eV": [5.354, 5.404, 5.447]}}, "run_times": ["HSE06 relaxation and search for lower states of the perfect supercell, in the DFT code (144 atoms): 38 s on one H100.", "HSE06 relaxation and search for lower states, in the DFT code, 3 runs (144 atoms): 43 to 49 s each on one H200.", "HSE06 relaxations and searches for lower states under strain of the perfect supercell, in the DFT code, 2 runs (144 atoms): 71 to 140 s each on one H200.", "HSE06 relaxations and searches for lower states under strain of the perfect supercell, in the DFT code (144 atoms): 72 s on one H100.", "HSE06 relaxations and searches for lower states under strain, in the DFT code, 3 runs (144 atoms): 290 to 324 s each on one H200.", "DD-r²SCAN relaxation and search for lower states of the perfect supercell, in the DFT code (144 atoms): 51 s on one H100.", "DD-r²SCAN relaxation and search for lower states, in the DFT code, 3 runs (144 atoms): 62 to 91 s each on one H200.", "r²SCAN relaxation and search for lower states of the perfect supercell, in the DFT code (144 atoms): 185 s on 8 vCPUs (AMD EPYC).", "r²SCAN relaxation and search for lower states, in the DFT code, 3 runs (144 atoms): 529 to 720 s each on 8 vCPUs (AMD EPYC)."]}